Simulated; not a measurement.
{"reaction": "OsO4 + HI → OsO3(OH)I", "what": "Addition in the gas: the H–I bond of HI adds across Os=O, with I going to Os.", "about": "One reaction of two uncharged molecules in the gas. The first is a precursor for atomic layer or chemical vapour deposition, a fragment of one or the product of its earlier exchanges, and the other a co-reactant, etchant, by-product or radical that it may meet. Such reactions run where doses overlap, and are only analogues of those on a surface. The reaction was listed by rule, so the same pair may react faster in another way, and its molecules may never have been made. Each is taken as a monomer, though some, such as BH3 and many of Al's, dimerise. Formulas show which atoms are joined, and no multiple bonds.", "method": {"program": "PySCF 2.15.1, in Gaussian basis sets with density fitting. Elements beyond Kr have scalar-relativistic core potentials, and lighter ones no relativity.", "search": "The learned potential OrbMol-v2 searched each molecule's shapes, conformers and spins. It sought the path from random guesses with the bonds half made, and by drawing the free molecules together, and followed each saddle down on both sides. Isomers of one complex are taken to interconvert freely.", "structures": "The lowest few forms of each molecule and the lowest path's saddles were relaxed in ωB97X-D3(BJ), in def2-TZVP with def2-SVP on C and H. So were that path's intermediates, and the reactants' complex and the deepest one where the potential binds them by over 34 kJ/mol, in one whole spin. That functional also gave the harmonic vibrations (by finite differences), the dipoles, the Mayer bond orders and the Hirshfeld charges, whose free atoms are spherical, spin-restricted Hartree–Fock ones.", "energies": "Single points on those structures in def2-TZVPD, with no counterpoise correction. ωB97M-V is the main method, and each molecule has the spin that is lowest in it. Open shells are unrestricted, and so is a singlet saddle, pair's complex or molecule with a partly filled d shell, where ωB97X-D3(BJ) finds that lower. Those states were tested for stability only in that functional, from which the others start. The d⁰ molecules of Cr, Ru and Os were tested too, unless a doubt says otherwise, but are taken as open shells only where all four functionals prefer that by 8 kJ/mol or more, since exact exchange favours it. Other singlet molecules are restricted and untested. r²SCAN has no exact exchange, and usually puts barriers too low. Spin–orbit coupling is left out, but for the levels of free O, OH and halogen atoms, which are from separate first-order PBE0 runs in our DFT code.", "CCSD(T)": "On restricted Hartree–Fock orbitals with a frozen core, in def2-TZVPP, plus MP2's change on going to def2-QZVPP. It isn't extrapolated to a complete basis. Transition metals' outer s and p shells, and the d shells of Ga to Br and In to I, are correlated in these valence bases with no counterpoise correction, which overbinds their saddles and complexes (by up to 26 kJ/mol, or 39%, in a few tests in MP2).", "thermal_terms": "Ideal gases at 1 bar, of rigid rotors with unscaled harmonic vibrations, each in one conformer. The entropy of modes under about 100 cm⁻¹ is damped by Grimme's formula. All the methods share these terms.", "rates": "Transition-state theory from the free reactants over each saddle, with Eckart's tunnelling. That is in series with their meeting, as hard spheres 5 Å across, and with the products' parting, by detailed balance with such a meeting (or for a single product, with its falling apart at kT/h). They're forward rates, in the limit of high pressure, with any complex in a steady state. An error of 10 kJ/mol changes one eightfold at 300 °C. The shared entropies' error can be tenfold too, and isn't in the spread."}, "known_errors": ["Against measurements on small molecules, ωB97M-V missed three of our five marks. Its reaction enthalpies are off by 7 kJ/mol on average (8%) in 27 cases with no transition metal, which passed, and by 20 (24%) in 14 with one, which missed. Its 16 rates of abstraction are off threefold on average, which passed. Its 12 other rates are off twentyfold, and their changes between like cases by 106%, which missed. The worst are its only two of transition metals: Ti(NMe2)4 with NH3 is ten million times too slow, for no known reason, and Fe(CO)4 with H2, which changes spin, 20,000 times too fast. Its 20 activation energies are off by 7 kJ/mol (42%), which missed. In that order CCSD(T), which lacks that Ti case, is off by 6%, 16%, elevenfold, eightfold and 21%. Four more cases have no calculated rate. Nearly all the rates are of silanes and germanes, and none is of Mo, W, Ru, Rh or Ir, nor of an exchange between centres, a silylation, an addition to an oxo or a transfer of O.", "In 47 random cases with a rate, most of them small, a separate search from other random starts gave one over ten times higher in 1 (2%), by 300,000 times, and over ten times lower in 2.", "DFT refines only the potential's lowest saddle for a stage, unless that fails. "], "molecules": {"OsO4": {"spin": "singlet", "charges_e": ["Os +0.97"], "dipole_D": 0.0, "symmetry_number": 12}, "HI": {"spin": "singlet", "reacting_bonds": ["H–I 1.61 Å, order 0.99"], "dipole_D": 0.51, "symmetry_number": 1}, "OsO3(OH)I": {"search": "This form is from a further search, which left its closed shell free to open. It's 7 kJ/mol under the first search's in ωB97M-V, from which the path was sought.", "spin": "singlet", "reacting_bonds": ["Os–I 2.75 Å, order 0.79", "H–O 0.97 Å, order 0.94"], "charges_e": ["Os +0.86"], "dipole_D": 0.41, "symmetry_number": 1}}, "the_parted_bond_in_the_product": "H–I 2.47 Å, order 0.05", "reaction_enthalpy_at_298_K_kJ_mol": {"ωB97M-V": 48.4, "PW6B95-D3(BJ)": 39.4, "PBE0-D3(BJ)": 36.2, "r²SCAN-D4": 37.4, "CCSD(T)": 33.2, "range": "15.2 kJ/mol, 39% of their mean size", "signs": "agree"}, "of_which_zero_point_kJ_mol": 17.9, "reaction_entropy_at_298_K_J_mol_K": -125.0, "ωB97M-V_reaction_free_energy_at_1_bar_kJ_mol": {"100 °C": 95.4, "200 °C": 108.3, "300 °C": 121.2, "400 °C": 133.9}, "paths": [{"whole_spin": "singlet", "tries": 192, "path": "The lowest found. A lower one may exist.", "stages": [{"saddle_between": "the reactants' complex and the product, by descents in DFT", "imaginary_mode_cm-1": "1204i", "enthalpy_over_the_free_reactants_at_298_K_kJ_mol": {"ωB97M-V": 91.8, "PW6B95-D3(BJ)": 79.0, "PBE0-D3(BJ)": 69.0, "r²SCAN-D4": 60.3, "CCSD(T)": 82.6, "range": "31.5 kJ/mol, 41% of their mean size", "signs": "agree"}, "of_which_zero_point_kJ_mol": 0.0, "entropy_at_298_K_J_mol_K": -126.9, "parting": ["H–I 1.90 Å, order 0.52"], "forming": ["Os–I 3.18 Å, order 0.43", "H–O 1.19 Å, order 0.46"], "charge_on_the_first_reactants_atoms_e": 0.13, "structure_Å": "Os 0.00 0.00 0.00; O 0.15 1.67 -0.08; O 1.36 -0.91 -0.68; O 0.11 -0.39 1.63; O -1.52 -0.51 -0.49; I 0.31 0.35 -3.14; H 1.28 -0.64 -1.84"}]}], "rates": {"°C": [100, 200, 300, 400], "log10_rate_constant_cm3_per_molecule_and_s": {"ωB97M-V": [-25.5, -22.8, -20.9, -19.6], "PW6B95-D3(BJ)": [-23.7, -21.4, -19.8, -18.6], "PBE0-D3(BJ)": [-22.3, -20.2, -18.9, -17.9], "r²SCAN-D4": [-21.1, -19.3, -18.1, -17.2], "CCSD(T)": [-24.2, -21.7, -20.1, -18.9], "range": [4.4, 3.5, 2.8, 2.4]}, "ωB97M-V_log10_chance_per_collision": [-15.8, -13.2, -11.4, -10.1], "ωB97M-V_limited_at_300_°C_by": "a saddle", "ωB97M-V_tunnelling_factor_at_the_highest_saddle": [2.8, 1.8, 1.5, 1.3]}, "doubts": ["A single product has to lose its energy in collisions, so at a reactor's low pressure the rate can be far lower, or the product may fall apart in another way."], "run_times": ["search over shapes, conformers and spins, with the learned potential OrbMol-v2, 3 runs (2 to 7 atoms): 7 to 36 s each on 4 vCPUs (AMD EPYC, Intel Xeon).", "ωB97X-D3(BJ) relaxations and vibrations, and single points in four functionals, in PySCF, 4 runs (5 to 7 atoms): 267 to 4,815 s each on 8 vCPUs (AMD EPYC, Intel Xeon).", "ωB97X-D3(BJ) relaxations and vibrations, and single points in four functionals, in PySCF (2 atoms): 11 s on 4 vCPUs (AMD EPYC).", "search for a reaction's path, with the learned potential OrbMol-v2, 2 runs (7 atoms): 123 to 247 s each on 16 vCPUs (AMD EPYC).", "ωB97X-D3(BJ) saddle search and vibrations, and single points in four functionals, in PySCF (7 atoms): 1,320 s on 8 vCPUs (AMD EPYC).", "CCSD(T) in a triple-zeta basis, and MP2 in that and a quadruple-zeta one, in PySCF, 2 runs (7 atoms): 645 to 1,866 s each on 16 vCPUs (AMD EPYC).", "CCSD(T) in a triple-zeta basis, and MP2 in that and a quadruple-zeta one, in PySCF (5 atoms): 226 s on 8 vCPUs (Intel Xeon).", "CCSD(T) in a triple-zeta basis, and MP2 in that and a quadruple-zeta one, in PySCF (2 atoms): 5 s on 4 vCPUs (AMD EPYC)."]}